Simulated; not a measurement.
{"property": "binding of a point defect to a dislocation", "host": "W", "host_structure": "bcc", "dislocation": "1/2⟨111⟩ 71° mixed dislocation", "burgers_vector": "1/2⟨111⟩, 2.73 Å long", "line": "⟨111⟩", "glide_plane": "{110}", "defect": "Bi in place of W", "series": ["Substitutes for W, and its vacancy, at the 1/2⟨111⟩ 71° mixed dislocation in W, by defect", "Bi in place of W at the dislocations of W, by dislocation", "Substitutional Bi at the 1/2⟨111⟩ 71° mixed dislocation in bcc elements, by host"], "definition": "The defect's energy in the perfect crystal less that at its best place found at the core, each over the same cell without it, so that a positive value means attraction. The defect is defined by the atoms added and removed, and may take any shape.", "cell": "A periodic cell of 609 atoms, 8.2 Å long along the line, has two straight dislocations of opposite sign. Each lies 22 Å from the nearest other, and the cell was strained to cancel its mean normal stresses across the line, which leaves shear stresses of up to 0.9 GPa. One dislocation takes the defect.", "method": "Plane-wave PAW DFT in our DFT code, at 0 K, with no vibrations or spin–orbit coupling. Every run has a cutoff of 330 eV (the middle of its fade, and below the program's default for many elements), with our DFT code's larger frozen core for W, and Gaussian smearing of 0.25 eV. PBEsol relaxed the structures, at its own lattice. The values in r²SCAN and RPBE are single points on those, scaled to each one's own volume. Each supercell's energy follows our DFT code's search for lower electronic states, magnetic ones included. The reference is a perfect supercell of 216 atoms with the same length along the line. Forces are under 0.02 eV/Å, with the atoms over 11 Å across the line from the defect held, on a 1×1×2 k-mesh that is shifted by a quarter step. Half-shifted meshes of 2×2×8 and 3×3×8 in the two cells, run from the same moments with no new search, change PBEsol's binding by -0.07 eV, which is added to each method's value. They also decide between places within 0.08 eV.", "search": "At the core the learned potential PET-MAD made 31 relaxations, from unlike sites and from random leaps. DFT relaxed 4 structures: the lowest of those and some sites picked for their strain or bonding. The perfect crystal was searched likewise, with 1 in DFT.", "known_errors": "This kind of calculation narrowly missed its check against measurements. r²SCAN gave 9 of 13 bindings within a factor of 1.5 (median error 18%), while H in Al, N in Fe, O in Ta and Ag in Al were 36 to 70% too weak. Differences between like cases had 13 of 16 signs right, but a median error of 53%, where 50% was allowed. That covers only the hosts Al, Fe, Ni, Cu, Ag, Ta and W. In a test with embedded-atom potentials, this cell bound a vacancy 9% more strongly in W and 9% more strongly in Fe than a cell over twice as wide. In 5 DFT repeats, a line at least half as long again changed the binding by 0.015 eV (3%) on average. In 11 random cases, a search twice as wide and from another seed changed none by over 0.03 eV (3%). On nine bindings in Al, Cu, Mo and W, eight of them in smaller cells, r²SCAN in VASP differed by 0.012 eV (2%) on average, and by at most 0.035 eV (9%). On 27 in Al, Nb and Ta it differed by 0.029 eV (4%) on average, and most for Fe, whose moments differed too: by 0.12 eV (14%) in Ta, and by 0.23 eV in Nb, where our DFT code found no binding. In 58 tests of r²SCAN, PBEsol and RPBE on small cells, these settings gave forces within 0.5% of those at 600 eV with the default cores.", "binding_energy_eV": {"PBEsol": 2.04, "r²SCAN": 2.15, "RPBE": 2.06}, "agreement": "All find attraction. They span 0.11 eV, or 5% of their mean size.", "by_place": {"about": "PBEsol's binding at each unlike place that it relaxed, on the relaxations' mesh, plus the finer meshes' change of the best place's binding. So the other rows can be 0.1 eV off.", "columns": ["x from the core's middle (Å)", "y", "the clean site's volume (% over the crystal's)", "nearest atoms", "binding (eV)"], "rows": [[-1.2, 1.9, 13.0, "13 W at 2.76–3.42 Å", 2.04], [1.2, -0.3, -2.9, "11 W at 2.59–3.23 Å", 0.37], [-16.2, 0.2, -0.1, "14 W at 2.80–3.18 Å", 0.01, "between the dislocations"], [0.0, -2.7, -5.1, "14 W at 2.69–3.13 Å", -0.47]]}, "structures_in_PBEsol": {"about": "Of the main states. Atoms are given in Å from the guest, with z along the line, and at the core y normal to {110}. The crystal's nearest neighbours are 2.73 Å apart. A Löwdin charge depends on its basis, and suits only a comparison of the two places.", "clean_core": {"atoms_unlike_the_crystal's_by_common_neighbour_analysis_in_2.73_ang_of_line": {"other": 4}}, "at_the_core": {"ang_from_the_core's_middle": 2.3, "side": "away from the extra half-plane (stretched)", "clean_site's_Voronoi_volume_percent_over_the_crystal's": 13.0, "nearest_atoms": "13 W at 2.76–3.42 Å", "ang_off_its_site": 0.35, "host_atoms_that_moved_over_0.3_bonds": 0, "Lowdin_charge_e": 0.0, "moment_added_to_the_cell_muB": 0.0, "atoms": ["Bi 0.00 0.00 0.00", "W 1.44 2.20 -0.83", "W 0.05 -2.46 -1.28", "W -0.37 0.01 2.78", "W 0.06 -2.43 1.47", "W -0.39 -0.05 -2.84", "W -1.57 2.22 0.93", "W 1.34 2.11 1.96", "W -1.54 2.18 -1.83", "W 3.06 0.00 1.19", "W -2.33 -2.28 0.62", "W -3.16 0.08 -1.05", "W 3.04 0.00 -1.55", "W 2.42 -2.39 -0.40", "W -3.14 0.09 1.69", "W -2.32 -2.27 -2.12"]}, "in_the_perfect_crystal": {"nearest_atoms": "14 W at 2.80–3.18 Å", "ang_off_its_site": 0.0, "host_atoms_that_moved_over_0.3_bonds": 0, "Lowdin_charge_e": 0.06, "moment_added_to_the_cell_muB": 0.0, "atoms": ["Bi 0.00 0.00 0.00", "W 0.00 0.00 -2.80", "W 0.00 0.00 2.80", "W -2.65 0.00 -0.94", "W 2.65 0.00 0.94", "W -1.33 -2.30 0.94", "W 1.33 2.30 -0.94", "W 1.33 -2.30 -0.94", "W -1.33 2.30 0.94", "W 2.60 0.00 -1.83", "W -1.30 2.25 -1.83", "W -1.30 -2.25 -1.83", "W 1.30 2.25 1.83", "W 1.30 -2.25 1.83", "W -2.60 0.00 1.83"]}}, "run_times": ["PBEsol relaxation of the host alone in the dipole's cell, with a search for lower electronic states, in our DFT code (609 atoms): 134 s on one H200.", "a search of a defect's sites and shapes, with the learned potential PET-MAD, 2 runs (216 to 609 atoms): 45 to 188 s each on 16 vCPUs (AMD EPYC, Intel Xeon).", "PBEsol relaxation of the defect in the dipole's cell, with a search for lower electronic states, in our DFT code, 4 runs (609 atoms): 120 to 130 s each on one H100.", "PBEsol single point of the host alone in the dipole's cell, on a finer mesh, in our DFT code (609 atoms): 82 s on one H100.", "PBEsol single point of the defect in the dipole's cell, on a finer mesh, in our DFT code (609 atoms): 106 s on one H100.", "r²SCAN single point of the defect in the dipole's cell, with a search for lower electronic states, in our DFT code (609 atoms): 191 s on one H100.", "r²SCAN single point of the host alone in the dipole's cell, with a search for lower electronic states, in our DFT code (609 atoms): 190 s on one H200.", "RPBE single point of the defect in the dipole's cell, with a search for lower electronic states, in our DFT code (609 atoms): 107 s on one H100.", "RPBE single point of the host alone in the dipole's cell, with a search for lower electronic states, in our DFT code (609 atoms): 99 s on one H100.", "PBEsol relaxation of the host alone in the perfect supercell, with a search for lower electronic states, in our DFT code (216 atoms): 1,036 s on 8 vCPUs (AMD EPYC).", "PBEsol relaxation of the defect in the perfect supercell, with a search for lower electronic states, in our DFT code (216 atoms): 1,277 s on 8 vCPUs (AMD EPYC).", "PBEsol single point of the host alone in the perfect supercell, on a finer mesh, in our DFT code (216 atoms): 25 s on one H200.", "PBEsol single point of the defect in the perfect supercell, on a finer mesh, in our DFT code (216 atoms): 32 s on one H100.", "r²SCAN single point of the defect in the perfect supercell, with a search for lower electronic states, in our DFT code (216 atoms): 31 s on one H100.", "r²SCAN single point of the host alone in the perfect supercell, with a search for lower electronic states, in our DFT code (216 atoms): 1,299 s on 8 vCPUs (AMD EPYC).", "RPBE single point of the defect in the perfect supercell, with a search for lower electronic states, in our DFT code (216 atoms): 19 s on one H100.", "RPBE single point of the host alone in the perfect supercell, with a search for lower electronic states, in our DFT code (216 atoms): 767 s on 8 vCPUs (AMD EPYC)."]}